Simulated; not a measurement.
{"material": "Cmcm Nb₂B₃(111) on C2/m In₂Ge₂O₇(111)", "family": "metals on semiconductors and insulators", "design": {"substrate": "In2Ge2O7", "film": "Nb2B3", "fit": 1}, "method": "One abrupt interface between two stoichiometric slabs in vacuum, at 0 K, with the film strained to the substrate. Indices are on the axes of each space group's standard setting. Each crystal was relaxed beforehand in r²SCAN+rVV10 in VASP. The learned potential PET-MAD ranked its faces and endings, and with D3 chose the arrangement, and but for magnetic metals and some other magnets set the film's thinning and inner displacements and each slab's far face, which DFT holds as they are. r²SCAN+rVV10 in our DFT code (PAW, 480 eV, dipole correction) relaxed up to 6 Å on each side of the interface, and the same atoms of each slab alone, for up to three pairs of endings. The values are those of the pair with the highest work of separation less the cost of its two cuts, which is the potential's less what the bare slabs gain in DFT. Band edges are those of the unstrained bulk crystals in HSE06, plus any spin–orbit shift from r²SCAN in VASP, lined up by the atoms' potentials in each slab's middle, and followed to the interface along any field there.", "check_against_measurements": {"summary": "The barriers were compared with published measurements on 249 pairs, whatever face was measured and with a pair's two barriers related by its measured gap, and were 0.45 eV off for electrons and 0.53 for holes (root mean square), with the largest misses on wide gaps. Their differences between two substrates under one metal beat predicting none, though for electrons only narrowly without the gaps of over 5 eV, but those between two metals on one substrate didn't: they were 0.44 eV off against 0.38, though 70% of those measured at 0.2 eV or more had the right sign. The works were compared with those of 62 pairs, mostly from liquid drops on ceramics or glass and then raised by 28% (the median by which the solid metals' calculated surface energies exceed their liquids' measured surface tensions), and were 0.76 J/m² too high on average, most of all on nitrides, SiC and diamond, and their differences were worse than predicting none (1.04 against 0.54 J/m²). The dipole is unchecked. Where two metals' barriers were calculated to differ by 0.65 eV or more, the measured difference was typically a third of that, so a ranking of metals is the calculation's, and may not hold in real contacts. The 25 electron barriers that were calculated at 0.6 eV or less, with 1.5 eV or more for holes, were 0.5 eV too low on average. About a fifth of the library was added after this comparison: most of its magnets, ordered alloys and semimetals, every crystal of over 24 atoms, and those with Pr, Nd or a noble gas. Eleven electron barriers with those metals, seven of them Cr's, were then 0.77 eV off, or 0.43 without Cr on BN, which was 2.2 eV too low. Three more were stopped unfinished.", "properties": {"electron barrier": {"bar": "missed, with an error in a change of substrate of 0.63 eV, against a bar of 0.40 and 1.31 for predicting no change", "least_change_taken_as_resolved": "0.65 eV"}, "hole barrier": {"bar": "missed, with an error in a change of substrate of 0.80 eV, against a bar of 0.40 and 1.71 for predicting no change", "least_change_taken_as_resolved": "0.8 eV"}}, "failed": {"a barrier's change between two metals on one substrate": "an error of 0.44 eV, against a bar of 0.40 and 0.38 for predicting no change", "work of separation": "an error in a change of 1.04 J/m², against a bar of 0.45 and 0.54 for predicting no change"}}, "known_limit": "Against measurements of liquid metals on crystals with a gap, this method's works of separation did worse than predicting no change. They are those of ideal, clean faces, and can be many times the measured ones, above all on diamond, SiC and nitrides.", "warnings": ["Nothing tests how far the two crystals would react in time, or whether this interface could be grown. Other faces, endings or oxygen contents can give very different values."], "caution": "Some of these results are doubtful; see the notes after them.", "substrate": {"formula": "In2Ge2O7", "space_group": "C2/m", "lattice_lengths_A": [6.693, 8.808, 4.938], "face": "(111)", "cells_in_the_ending": 1, "outer_planes_before_relaxing": "O, InGeO at 0.6 Å, O at 0.8 Å, O at 1.2 Å", "on_the_relaxed_bare_face": "each element's outermost atom lies at a depth of 0.0 Å for O, 0.7 Å for In and 0.8 Å for Ge", "hse06_gap_eV": 3.88, "r2scan_rvv10_gap_without_spin_orbit_coupling_eV": 2.72, "spin_orbit_coupling_included": true, "bare_ionisation_energy_eV": 8.42, "bare_electron_affinity_eV": 4.54}, "film": {"formula": "Nb2B3", "space_group": "Cmcm", "lattice_lengths_A": [3.302, 19.476, 3.123], "face": "(111)", "cells_in_the_ending": 1, "outer_planes_before_relaxing": "Nb₂B, B at 0.4 Å, NbB₂ at 0.9 Å, NbB₂ at 1.7 Å", "on_the_relaxed_bare_face": "each element's outermost atom lies at a depth of 0.0 Å for B and 0.1 Å for Nb", "note": "The lattice lengths are the unstrained crystal's, and the bare levels the strained film's.", "bare_work_function_eV": 4.26}, "fit": "2 cells of Nb₂B₃(111) on 2 of In₂Ge₂O₇(111), with [10-1] along [10-1], in 86.6 Å² and 252 atoms; the film is strained by +0.4% and −3.2% in the plane and +0.8% along its normal", "values": {"electron_barrier_eV": 0.27, "hole_barrier_eV": 3.61, "work_of_separation_J_per_m2": 2.39, "shortest_distance_across_A": 1.43, "interface_dipole_eV": -0.55}, "standard_errors": {"electron_barrier_eV": 0.2, "hole_barrier_eV": 0.2, "interface_dipole_eV": 0.2}, "definitions": {"electron_barrier_eV": "The substrate's conduction edge less the Fermi level.", "hole_barrier_eV": "The Fermi level less the substrate's valence edge.", "work_of_separation_J_per_m2": "The energy to part the interface into two relaxed slabs, with the film still strained.", "shortest_distance_across_A": "The shortest distance between an atom of the substrate and one of the film.", "interface_dipole_eV": "How far joining raises the film's levels against the substrate's, from where a common vacuum level puts them.", "standard_errors": "Rough allowances for tied endings, a field in a slab, charge in r²SCAN's bands or a semimetal's gap on the k-mesh. They aren't statistical, and leave out the method's own error."}, "search": ["the learned potential PET-MAD, with D3's dispersion, relaxed 48 placings of 3 pairs of endings, and has a work of separation of 2.54 J/m² for this one", "In₂Ge₂O₇ ends, before relaxing and in one cell of its face, in O, InGeO at 0.6 Å, O at 0.8 Å, O at 1.2 Å", "Nb₂B₃ ends, before relaxing and in one cell of its face, in Nb₂B, B at 0.4 Å, NbB₂ at 0.9 Å, NbB₂ at 1.7 Å"], "other_endings": ["in the same DFT with Nb₂B₃ ending in NbB₂, Nb₂B at 0.8 Å, B at 1.0 Å, NbB₂ at 1.5 Å, which ranks 0.24 J/m² behind: electron barrier 0.11 eV, hole barrier 3.76 eV, dipole −0.43 eV and work of separation 2.15 J/m², with a bare work function of 4.23 eV for Nb₂B₃ and B–O nearest across (its joined cell's furthest atom, of O, moved 1.00 Å; less sure, for charge in r²SCAN's own bands and the start of a reaction or of mixing)", "in the same DFT with Nb₂B₃ ending in NbB₂, NbB₂ at 0.9 Å, Nb₂B at 1.6 Å, B at 1.8 Å, which ranks 0.38 J/m² behind: electron barrier 0.41 eV, hole barrier 3.47 eV, dipole −0.69 eV and work of separation 2.00 J/m², with a bare work function of 4.27 eV for Nb₂B₃ and B–O nearest across (its joined cell's furthest atom, of O, moved 1.61 Å; less sure, for charge in r²SCAN's own bands, a rearranged joined cell and the start of a reaction or of mixing)"], "bonding": "shortest distance across 1.43 Å (B–O, the film's atom first); contacts within 1.17 times their covalent radii and 0.7 Å of both atoms' shortest: B–O 2.3 per nm² at 1.43–1.44 Å, Nb–O 4.6 per nm² at 2.11–2.38 Å, B–In 1.2 per nm² at 2.33 Å, Nb–Ge 3.5 per nm² at 2.56–3.10 Å, Nb–In 1.2 per nm² at 2.86 Å", "structure": {"cell_A": [[4.686, 7.831, 0.0], [-6.376, 7.831, 0.0], [0.0, 0.0, 46.08]], "symbols": "O O In Ge O O O Ge In O O O O In Ge O O O Ge In O O O O In Ge O O O Ge In O O O O In Ge O O O Ge In O O O O In Ge O O O Ge In O O O O In Ge O O O Ge In O O O O In Ge O O O Ge In O O O O In Ge O O O Ge In O O O O In Ge O O O Ge In O O O O In Ge O O O Ge In O O O O In Ge O O O Ge In O O O O In Ge O O O Ge In O O B Nb B B Nb B B Nb Nb B B Nb B B Nb B B Nb Nb B B Nb B B Nb B B Nb Nb B B Nb B B Nb B B Nb Nb B B Nb B B Nb B B Nb Nb B B Nb B B Nb B B Nb Nb B B Nb B B Nb B B Nb Nb B B Nb B B Nb B B Nb Nb B B Nb B B Nb B B Nb Nb B B Nb B B Nb B B Nb Nb B B Nb B B Nb B B Nb Nb B B Nb B B Nb B B Nb Nb B", "substrate_atoms": 132, "positions_from_the_learned_potential_A": [[1.36, 6.52, 6.64], [-4.03, 10.15, 7.03], [-5.14, 8.44, 7.32], [0.29, 5.27, 7.44], [-0.73, 6.56, 8.04], [-1.65, 11.8, 7.05], [-1.56, 8.95, 7.55], [-2.51, 10.39, 7.85], [2.84, 6.53, 8.36], [1.56, 4.8, 8.54], [-3.88, 8.1, 9.0], [-2.7, 10.72, 9.6], [3.18, 5.8, 10.39], [1.96, 3.97, 10.41], [-4.44, 8.39, 10.62], [0.98, 2.02, 10.64], [0.1, 7.08, 11.06], [0.1, 4.36, 11.42], [-1.81, 13.6, 11.46], [-1.7, 10.24, 11.64], [-3.08, 8.5, 11.7], [-3.25, 11.67, 12.19], [-2.23, 14.08, 13.09], [-1.56, 9.42, 13.58], [2.6, 7.67, 13.65], [-3.76, 12.1, 13.82], [1.6, 5.7, 13.89], [1.61, 2.94, 14.28], [-4.76, 8.02, 14.68], [0.6, 1.62, 14.75], [-0.22, 6.05, 14.92], [-2.44, 12.13, 14.98], [3.76, 7.47, 15.47], [0.1, 2.05, 16.38], [-0.07, 5.22, 16.87], [-2.3, 11.31, 16.93], [-2.27, 7.9, 17.1], [-3.29, 9.33, 17.17], [2.25, 6.58, 17.57], [2.26, 3.83, 17.96], [1.24, 5.26, 18.04], [-5.11, 9.68, 18.2], [-0.96, 7.93, 18.27], [-0.29, 3.27, 18.76], [0.73, 5.69, 19.66], [-4.96, 8.85, 20.14], [-1.67, 14.93, 20.16], [-1.64, 11.55, 20.36], [-2.66, 12.97, 20.42], [-2.64, 10.25, 20.93], [2.9, 7.54, 21.21], [-3.67, 8.91, 21.29], [1.93, 5.47, 21.44], [0.6, 3.65, 21.46], [0.4, 6.87, 22.02], [-4.14, 9.29, 22.96], [1.58, 4.79, 23.48], [0.63, 2.9, 23.43], [-0.01, 7.27, 23.64], [-0.94, 8.77, 23.58], [-2.56, 13.92, 23.47], [-1.91, 11.04, 24.86], [2.54, 5.66, 24.67], [-2.81, 8.26, 24.29], [1.39, 7.18, 24.76], [1.29, 2.6, 25.51], [-4.17, 6.52, 6.64], [1.5, 10.15, 7.03], [0.39, 8.44, 7.32], [-0.56, 13.1, 7.44], [-1.57, 14.4, 8.04], [-0.81, 3.97, 7.05], [-0.72, 1.12, 7.55], [-1.66, 2.56, 7.85], [-2.69, 6.53, 8.36], [0.71, 12.63, 8.54], [1.65, 8.1, 9.0], [-1.85, 2.89, 9.6], [-2.35, 5.8, 10.39], [1.11, 11.8, 10.41], [1.09, 8.39, 10.62], [0.14, 9.85, 10.64], [-5.43, 7.08, 11.06], [-0.74, 12.2, 11.42], [-0.96, 5.77, 11.46], [-0.86, 2.41, 11.64], [2.45, 8.5, 11.7], [-2.41, 3.84, 12.19], [-1.39, 6.25, 13.09], [-0.71, 1.59, 13.58], [-2.93, 7.67, 13.65], [-2.91, 4.27, 13.82], [-3.93, 5.7, 13.89], [0.77, 10.78, 14.28], [0.77, 8.02, 14.68], [-0.24, 9.45, 14.75], [-1.07, 13.88, 14.92], [-1.6, 4.3, 14.98], [-1.77, 7.47, 15.47], [-0.75, 9.88, 16.38], [-0.92, 13.05, 16.87], [-1.45, 3.47, 16.93], [3.26, 7.9, 17.1], [2.24, 9.33, 17.17], [-3.28, 6.58, 17.57], [1.41, 11.66, 17.96], [0.39, 13.09, 18.04], [0.42, 9.68, 18.2], [4.57, 7.93, 18.27], [-1.13, 11.1, 18.76], [-0.11, 13.52, 19.66], [0.54, 8.92, 20.24], [-0.81, 7.14, 20.21], [-0.78, 3.74, 20.36], [-1.77, 5.19, 20.5], [-1.89, 2.55, 20.97], [-2.62, 7.49, 21.37], [1.89, 8.97, 21.37], [-3.62, 5.45, 21.49], [-0.36, 11.61, 21.58], [-5.2, 6.91, 21.98], [1.46, 9.39, 23.07], [-3.47, 4.57, 23.5], [-0.24, 10.8, 23.52], [-1.27, 15.09, 23.5], [-0.34, 1.0, 23.74], [-1.46, 6.32, 24.09], [-1.14, 3.48, 24.67], [-2.29, 4.87, 24.88], [2.59, 9.3, 24.89], [-4.61, 7.03, 24.67], [0.15, 10.04, 26.04], [-2.48, 5.06, 39.44], [0.31, 11.32, 39.25], [-3.91, 5.92, 39.22], [1.68, 6.59, 38.62], [-0.3, 5.08, 38.49], [-2.12, 3.52, 38.72], [-0.55, 13.28, 38.18], [-4.61, 7.74, 37.95], [3.77, 6.72, 37.72], [-0.33, 1.18, 37.78], [1.34, 10.88, 37.25], [-2.92, 5.43, 37.1], [-0.16, 11.79, 37.04], [3.13, 8.52, 36.43], [1.18, 7.02, 36.31], [-0.71, 5.51, 36.22], [-3.74, 7.36, 35.81], [-0.82, 13.6, 35.72], [-5.82, 8.66, 35.5], [3.47, 7.06, 35.42], [-1.9, 4.98, 34.98], [0.89, 11.29, 34.88], [-3.38, 5.88, 34.77], [2.23, 6.56, 34.17], [2.65, 8.99, 34.06], [-1.59, 3.55, 33.95], [0.07, 13.21, 33.53], [-4.03, 7.71, 33.44], [-2.02, 14.51, 33.22], [0.25, 1.18, 33.14], [1.91, 10.84, 32.71], [-2.33, 5.4, 32.61], [0.43, 11.74, 32.5], [3.69, 8.5, 31.89], [1.77, 7.01, 31.78], [-0.13, 5.5, 31.68], [-3.14, 7.33, 31.27], [-0.22, 13.56, 31.18], [-5.24, 8.63, 30.96], [4.05, 7.03, 30.88], [-1.31, 4.96, 30.43], [1.49, 11.27, 30.33], [-2.78, 5.87, 30.22], [2.82, 6.52, 29.62], [3.23, 8.95, 29.51], [-1.01, 3.51, 29.41], [-4.01, 5.36, 28.96], [-3.46, 7.7, 28.92], [-1.41, 14.45, 28.74], [-3.2, 12.87, 28.59], [-2.17, 3.0, 28.08], [-1.73, 5.39, 28.08], [1.08, 11.76, 27.96], [-0.43, 0.61, 27.32], [2.36, 6.93, 27.34], [2.81, 9.35, 27.16], [-2.6, 7.39, 26.83], [-4.29, 5.74, 26.55], [-2.29, 12.44, 26.38], [-1.77, 14.76, 26.56], [-0.14, 8.97, 39.44], [-2.03, 7.4, 39.25], [-1.56, 9.83, 39.22], [-0.66, 2.68, 38.62], [2.04, 9.0, 38.49], [0.22, 7.44, 38.72], [-2.89, 9.36, 38.18], [-2.26, 11.65, 37.95], [1.42, 2.8, 37.72], [2.01, 5.1, 37.78], [-1.01, 6.96, 37.25], [-0.58, 9.35, 37.1], [-2.5, 7.87, 37.04], [0.78, 4.61, 36.43], [-1.16, 3.1, 36.31], [1.63, 9.43, 36.22], [-1.4, 11.27, 35.81], [-3.16, 9.68, 35.72], [-3.48, 12.57, 35.5], [1.13, 3.14, 35.42], [0.45, 8.89, 34.98], [-1.45, 7.37, 34.88], [-1.04, 9.8, 34.77], [-0.11, 2.64, 34.17], [0.31, 5.07, 34.06], [0.75, 7.46, 33.95], [-2.27, 9.29, 33.53], [-1.69, 11.62, 33.44], [-4.36, 10.59, 33.22], [2.59, 5.09, 33.14], [-0.43, 6.93, 32.71], [0.01, 9.31, 32.61], [-1.92, 7.82, 32.5], [1.35, 4.58, 31.89], [-0.57, 3.1, 31.78], [2.21, 9.41, 31.68], [-0.8, 11.25, 31.25], [-2.56, 9.66, 31.18], [-2.9, 12.54, 30.96], [1.71, 3.12, 30.87], [1.04, 8.87, 30.45], [-0.86, 7.36, 30.32], [-0.44, 9.78, 30.22], [0.47, 2.62, 29.61], [0.9, 5.03, 29.54], [1.32, 7.43, 29.4], [-1.68, 9.28, 28.98], [-1.09, 11.6, 28.89], [-3.77, 10.55, 28.7], [-5.55, 8.97, 28.61], [0.15, 6.91, 28.04], [0.59, 9.3, 28.1], [-1.32, 7.81, 27.88], [1.92, 4.59, 27.32], [0.02, 3.06, 27.28], [0.44, 5.42, 27.23], [-0.06, 11.29, 26.75], [-1.91, 9.68, 26.6], [-4.68, 8.51, 26.47], [-4.09, 10.91, 26.43]], "relaxed_positions_A": [[1.36, 6.52, 6.64], [-4.03, 10.15, 7.03], [-5.14, 8.44, 7.32], [0.29, 5.27, 7.44], [-0.73, 6.56, 8.04], [-1.65, 11.8, 7.05], [-1.56, 8.95, 7.55], [-2.51, 10.39, 7.85], [2.84, 6.53, 8.36], [1.56, 4.8, 8.54], [-3.88, 8.1, 9.0], [-2.7, 10.72, 9.6], [3.18, 5.8, 10.39], [1.96, 3.97, 10.41], [-4.44, 8.39, 10.62], [0.98, 2.02, 10.64], [0.1, 7.08, 11.06], [0.1, 4.36, 11.42], [-1.81, 13.6, 11.46], [-1.7, 10.24, 11.64], [-3.08, 8.5, 11.7], [-3.25, 11.67, 12.19], [-2.23, 14.08, 13.09], [-1.56, 9.42, 13.58], [2.6, 7.67, 13.65], [-3.76, 12.1, 13.82], [1.6, 5.7, 13.89], [1.61, 2.94, 14.28], [-4.76, 8.02, 14.68], [0.6, 1.62, 14.75], [-0.22, 6.05, 14.92], [-2.44, 12.13, 14.98], [3.76, 7.47, 15.47], [0.1, 2.05, 16.38], [-0.07, 5.22, 16.87], [-2.3, 11.31, 16.93], [-2.27, 7.9, 17.1], [-3.29, 9.33, 17.17], [2.25, 6.58, 17.57], [2.26, 3.83, 17.96], [1.24, 5.26, 18.04], [-5.11, 9.68, 18.2], [-0.96, 7.93, 18.27], [-0.29, 3.27, 18.76], [0.73, 5.69, 19.66], [-5.03, 8.82, 20.13], [-1.69, 14.92, 20.18], [-1.71, 11.52, 20.36], [-2.69, 12.98, 20.38], [-2.87, 10.28, 20.65], [2.87, 7.57, 21.16], [-3.72, 8.91, 21.28], [1.91, 5.46, 21.45], [0.5, 3.62, 21.47], [0.39, 6.85, 22.02], [-4.09, 9.37, 22.94], [1.6, 4.73, 23.45], [0.6, 2.88, 23.46], [-0.04, 7.22, 23.66], [-0.91, 8.76, 23.63], [-2.58, 13.87, 23.39], [-1.86, 11.03, 24.91], [2.57, 5.6, 24.65], [-2.83, 8.29, 24.3], [1.4, 7.13, 24.74], [1.29, 2.61, 25.57], [-4.17, 6.52, 6.64], [1.5, 10.15, 7.03], [0.39, 8.44, 7.32], [-0.56, 13.1, 7.44], [-1.57, 14.4, 8.04], [-0.81, 3.97, 7.05], [-0.72, 1.12, 7.55], [-1.66, 2.56, 7.85], [-2.69, 6.53, 8.36], [0.71, 12.63, 8.54], [1.65, 8.1, 9.0], [-1.85, 2.89, 9.6], [-2.35, 5.8, 10.39], [1.11, 11.8, 10.41], [1.09, 8.39, 10.62], [0.14, 9.85, 10.64], [-5.43, 7.08, 11.06], [-0.74, 12.2, 11.42], [-0.96, 5.77, 11.46], [-0.86, 2.41, 11.64], [2.45, 8.5, 11.7], [-2.41, 3.84, 12.19], [-1.39, 6.25, 13.09], [-0.71, 1.59, 13.58], [-2.93, 7.67, 13.65], [-2.91, 4.27, 13.82], [-3.93, 5.7, 13.89], [0.77, 10.78, 14.28], [0.77, 8.02, 14.68], [-0.24, 9.45, 14.75], [-1.07, 13.88, 14.92], [-1.6, 4.3, 14.98], [-1.77, 7.47, 15.47], [-0.75, 9.88, 16.38], [-0.92, 13.05, 16.87], [-1.45, 3.47, 16.93], [3.26, 7.9, 17.1], [2.24, 9.33, 17.17], [-3.28, 6.58, 17.57], [1.41, 11.66, 17.96], [0.39, 13.09, 18.04], [0.42, 9.68, 18.2], [4.57, 7.93, 18.27], [-1.13, 11.1, 18.76], [-0.11, 13.52, 19.66], [0.48, 8.9, 20.23], [-0.82, 7.14, 20.23], [-0.84, 3.72, 20.36], [-1.8, 5.2, 20.45], [-2.08, 2.58, 20.74], [-2.64, 7.52, 21.33], [1.85, 8.98, 21.35], [-3.65, 5.44, 21.48], [-0.47, 11.57, 21.59], [-5.18, 6.93, 21.99], [1.48, 9.42, 23.04], [-3.48, 4.55, 23.39], [-0.23, 10.8, 23.54], [-1.28, 15.03, 23.53], [-0.33, 0.95, 23.77], [-1.52, 6.31, 24.05], [-1.19, 3.47, 24.57], [-2.36, 4.84, 24.81], [2.58, 9.29, 24.89], [-4.6, 7.02, 24.69], [0.2, 10.01, 26.1], [-2.41, 5.08, 39.52], [0.38, 11.34, 39.33], [-3.84, 5.93, 39.3], [1.75, 6.61, 38.7], [-0.23, 5.1, 38.57], [-2.05, 3.54, 38.81], [-0.48, 13.29, 38.26], [-4.53, 7.76, 38.03], [3.84, 6.73, 37.8], [-0.26, 1.2, 37.86], [1.41, 10.9, 37.33], [-2.85, 5.45, 37.18], [-0.09, 11.8, 37.12], [3.2, 8.54, 36.51], [1.26, 7.04, 36.39], [-0.64, 5.53, 36.3], [-3.67, 7.37, 35.89], [-0.74, 13.62, 35.8], [-5.75, 8.68, 35.58], [3.55, 7.07, 35.5], [-1.82, 4.99, 35.06], [0.96, 11.31, 34.96], [-3.31, 5.9, 34.85], [2.3, 6.58, 34.25], [2.73, 9.0, 34.14], [-1.52, 3.56, 34.03], [0.15, 13.22, 33.61], [-3.96, 7.72, 33.53], [-1.95, 14.53, 33.3], [0.32, 1.2, 33.22], [1.98, 10.86, 32.79], [-2.26, 5.42, 32.69], [0.5, 11.75, 32.58], [3.76, 8.52, 31.97], [1.84, 7.02, 31.88], [-0.07, 5.51, 31.76], [-3.07, 7.33, 31.34], [-0.15, 13.58, 31.26], [-5.17, 8.64, 31.04], [4.11, 7.04, 30.96], [-1.24, 4.96, 30.52], [1.54, 11.28, 30.41], [-2.72, 5.87, 30.31], [2.87, 6.53, 29.71], [3.32, 8.94, 29.58], [-0.96, 3.51, 29.5], [-3.95, 5.36, 29.05], [-3.4, 7.71, 29.0], [-1.36, 14.44, 28.82], [-3.15, 12.87, 28.66], [-2.1, 3.0, 28.15], [-1.67, 5.41, 28.19], [1.15, 11.76, 28.02], [-0.38, 0.61, 27.38], [2.41, 6.93, 27.44], [2.87, 9.36, 27.2], [-2.53, 7.35, 26.89], [-4.19, 5.73, 26.64], [-2.24, 12.46, 26.42], [-1.71, 14.74, 26.63], [-0.06, 8.99, 39.52], [-1.96, 7.42, 39.33], [-1.49, 9.85, 39.3], [-0.59, 2.69, 38.7], [2.12, 9.01, 38.57], [0.29, 7.46, 38.81], [-2.82, 9.38, 38.26], [-2.19, 11.67, 38.03], [1.49, 2.82, 37.8], [2.09, 5.12, 37.86], [-0.93, 6.98, 37.33], [-0.51, 9.36, 37.18], [-2.43, 7.89, 37.12], [0.85, 4.62, 36.51], [-1.09, 3.12, 36.39], [1.7, 9.44, 36.3], [-1.33, 11.29, 35.89], [-3.09, 9.7, 35.8], [-3.41, 12.59, 35.58], [1.2, 3.16, 35.5], [0.52, 8.91, 35.06], [-1.38, 7.39, 34.96], [-0.97, 9.81, 34.85], [-0.04, 2.66, 34.25], [0.38, 5.09, 34.14], [0.82, 7.48, 34.03], [-2.2, 9.31, 33.61], [-1.62, 11.64, 33.53], [-4.29, 10.61, 33.3], [2.66, 5.11, 33.22], [-0.36, 6.94, 32.79], [0.08, 9.33, 32.69], [-1.85, 7.84, 32.58], [1.42, 4.6, 31.97], [-0.5, 3.1, 31.88], [2.28, 9.42, 31.76], [-0.73, 11.25, 31.32], [-2.49, 9.67, 31.25], [-2.83, 12.55, 31.03], [1.78, 3.12, 30.94], [1.12, 8.87, 30.53], [-0.8, 7.38, 30.41], [-0.37, 9.78, 30.28], [0.53, 2.61, 29.69], [0.97, 5.03, 29.62], [1.39, 7.45, 29.49], [-1.61, 9.28, 29.03], [-1.03, 11.61, 28.94], [-3.7, 10.57, 28.74], [-5.49, 8.96, 28.67], [0.21, 6.92, 28.11], [0.65, 9.31, 28.18], [-1.25, 7.81, 27.95], [1.98, 4.6, 27.38], [0.08, 3.02, 27.38], [0.5, 5.43, 27.31], [0.01, 11.27, 26.76], [-1.87, 9.67, 26.65], [-4.61, 8.5, 26.52], [-4.06, 10.9, 26.46]], "largest_force_eV_per_A": 0.092}, "notes_on_the_results": {"warnings": ["The Fermi level has reached r²SCAN's own conduction band, whose carriers hold it back, so the barriers are less sure. The edges are read just behind the relaxed atoms.", "The joined cell has rearranged, moving an atom of O in In₂Ge₂O₇ by 1.2 Å, and another search could end elsewhere.", "The crystals have begun to react or mix, and the values include that. These atoms have lost at least half of their shortest bonds to their own crystal, and are bonded to the other: 1 O of In₂Ge₂O₇ (from Ge to Nb) and 1 O of In₂Ge₂O₇ (from In to B)."]}, "run_times": ["structure search with the learned potential PET-MAD and D3 (252 atoms): 822 s on 16 vCPUs (AMD EPYC).", "r²SCAN+rVV10 potentials and edges of a bulk crystal in our DFT code (11 atoms): 6 s on 16 vCPUs (AMD EPYC).", "HSE06 band edges of a bulk crystal in our DFT code (11 atoms): 14 s on 16 vCPUs (Intel Xeon).", "r²SCAN+rVV10 relaxation of a slab in our DFT code, 7 runs (120 to 252 atoms): 118 to 1,921 s each on 16 vCPUs (Intel Xeon).", "r²SCAN+rVV10 single point of a slab in our DFT code, 3 runs (252 atoms): 302 to 383 s each on 60 vCPUs (AMD EPYC, Intel Xeon).", "r²SCAN+rVV10 single point of a slab in our DFT code, 4 runs (120 to 132 atoms): 118 to 246 s each on 16 vCPUs (Intel Xeon)."]}